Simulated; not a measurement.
{"title": "Ordered monolayers of R–Si(OH)₃ (R = 1H,1H,2H,2H-perfluorohexyl) on α-quartz SiO₂(0001) with 9.7 geminal silanols per nm²", "method": "Plane-wave PAW DFT in VASP 6.6.1, at 0 K with no vibrations. rev-vdW-DF2 relaxed the structures, and r²SCAN+rVV10, optB88-vdW and BEEF-vdW are single points on those. The three vdW-DFs use VASP's recommended PAW datasets at 500 eV, and r²SCAN+rVV10 harder ones at 600 eV. The single points have real-space projectors, a dipole correction and on a metal a finer mesh of k-points than the relaxations. Smearing is Gaussian, of 0.15 eV on a metal and otherwise 0.03, and energies are extrapolated to none. At each density, rigid molecules with extended chains were packed from random starts, the learned potential PET-MAD-S with D3 relaxed and varied the best of those, and DFT relaxed the lowest few. The free molecule is the lowest of up to four conformers, with its chain extended.", "known_errors": "This kind of calculation missed our marks against measured monolayers, each of which was compared at its measured density, or else at the one with the lowest energy per molecule. For 33 layers the change of work function was off by 0.5 to 0.6 eV (69 to 87%, by the functional), mostly too negative, which is about as poor as guessing one value. Only 8 of those were measured from a clean face, and there rev-vdW-DF2 was off by 0.4 eV (56%). The tilts of 22 were off by 23° (109%), mostly too large. The thicknesses of 13 were off by 18%, and the densities of 18 by 19%, both mostly too small. The energies are unchecked. A second, harder search of 55 random layers found a packing over 0.1 eV lower for 3 of them, by up to 0.3 eV (16%). It moved their changes of work function, which depend strongly on the packing, by about 0.14 eV (12%) on average, and by up to 1.6 eV. Finer k-points moved 16 layers' energies by at most 0.02 eV (0.3% on average). The layer is a perfect crystal with at most three molecules in its cell, on a flat face. So small a cell can space the heads unevenly, which overstates a layer's crowding. A real layer has disordered chains, domains and pinholes, and may rebuild the face, as thiolates do on Cu, Ag and Au by binding adatoms. The search started from the stated form of the head, with acidic protons free to move, so another form may be lower. No barrier to forming the layer, or to its falling apart, was calculated. The energies leave out the entropy that a gas loses on binding, and any solvent, so they don't by themselves say which density forms. Its silanols aren't condensed with each other, as a real silane layer's partly are.", "face": {"name": "α-quartz SiO₂(0001) with 9.7 geminal silanols per nm²", "made": "The slab was cut from the bulk crystal, with five planes of Si. Its lowest layers are held at the bulk's places, and their cut bonds are capped with OH. Its top was annealed with the learned potential PET-MAD-S 1.6, and r²SCAN+rVV10 then chose among several forms. It keeps the lattice constants of r²SCAN+rVV10, and was relaxed again in each layer's own cell."}, "molecule": {"formula": "C₆H₇F₉O₃Si", "smiles": "O[Si](O)(O)CCC(F)(F)C(F)(F)C(F)(F)C(F)(F)F", "R": "1H,1H,2H,2H-perfluorohexyl"}, "equation": "O–H* + R–Si(OH)₃ → O–Si(OH)₂R* + H₂O", "notation": "* marks what is on the face, and a negative energy is downhill from the clean face and the gas. A tilt is from the face's normal, and the thickness runs from the clean face's highest atom to each molecule's highest, both other than H, and is averaged over the cell's molecules. The change of work function is that of the vacuum level over the face, against that under the slab. It leaves out band bending.", "layers": [{"molecules_per_nm²": 3.25, "area_per_molecule_Å²": 30.8, "molecules_in_the_cell": 2, "k_points": "2×4", "energy_of_the_equation_per_molecule_eV": {"rev-vdW-DF2": -0.75, "r²SCAN+rVV10": -0.91, "optB88-vdW": -1.08, "BEEF-vdW": -0.61}, "energy_per_area_in_rev-vdW-DF2_eV_per_nm²": -2.4, "change_of_work_function_eV": {"rev-vdW-DF2": 1.03, "r²SCAN+rVV10": 1.05, "optB88-vdW": 1.04, "BEEF-vdW": 1.06}, "tilt_of_each_tail_degrees": [10, 3], "thickness_Å": 10.6, "gauche_bonds_within_the_cell's_tails": 0, "each_molecule's_bonds_to_the_face_Å": ["Si–O 1.67", "Si–O 1.65"], "packings_relaxed_with_the_potential": 80, "DFT's_other_packings_above_it_eV_per_molecule": [0.0, 0.29]}, {"molecules_per_nm²": 2.44, "area_per_molecule_Å²": 41.0, "molecules_in_the_cell": 1, "k_points": "2×4", "energy_of_the_equation_per_molecule_eV": {"rev-vdW-DF2": -0.86, "r²SCAN+rVV10": -1.0, "optB88-vdW": -1.24, "BEEF-vdW": -0.72}, "energy_per_area_in_rev-vdW-DF2_eV_per_nm²": -2.1, "change_of_work_function_eV": {"rev-vdW-DF2": 1.0, "r²SCAN+rVV10": 1.03, "optB88-vdW": 1.0, "BEEF-vdW": 1.0}, "tilt_of_each_tail_degrees": [59], "thickness_Å": 6.9, "gauche_bonds_within_the_cell's_tails": 0, "each_molecule's_bonds_to_the_face_Å": ["Si–O 1.70"], "packings_relaxed_with_the_potential": 80, "DFT's_other_packings_above_it_eV_per_molecule": [0.06, 0.09]}], "between_the_densities": {"molecules_per_nm²_with_the_lowest_energy_per_molecule": {"rev-vdW-DF2": 2.44, "r²SCAN+rVV10": 2.44, "optB88-vdW": 2.44, "BEEF-vdW": 2.44}, "one_density_is_within_0.05_eV_of_the_lowest_in_every_method": true, "energy_of_each_added_molecule_eV": {"from 2.44 to 3.25 per nm²": {"rev-vdW-DF2": -0.4, "r²SCAN+rVV10": -0.6, "optB88-vdW": -0.6, "BEEF-vdW": -0.3}}, "note": "An added molecule's energy is a small difference between two layers, which magnifies their errors several times."}, "structure_of_one_layer": {"molecules_per_nm²": 3.25, "cell_Å": [[-12.878, -0.0, 0.0], [0.92, -4.78, 0.0], [0.0, 0.0, 42.0]], "atoms_Å": ["Si 0.43 -2.22 2.10 held", "O -11.48 -1.08 2.70 held", "O 0.05 -3.24 3.29 held", "Si -1.21 -4.04 3.89 held", "O -9.89 -2.28 4.48", "O -1.92 -3.23 5.11", "Si -10.24 -3.31 5.69", "O -11.76 -3.08 6.24", "O -9.19 -3.10 6.92", "Si -12.42 -2.21 7.44", "O -11.35 -1.10 7.95", "O -8.26 -4.71 8.84", "Si -1.03 -4.10 9.34", "O -11.66 -3.15 1.00 held", "H -11.95 -4.08 1.01 held", "O -0.74 -1.32 1.44 held", "H -1.64 -1.59 1.19 held", "O -10.48 -4.68 10.31", "H -11.44 -4.97 10.29", "O -9.94 -2.15 10.05", "H -10.35 -3.07 10.00", "Si -4.17 -0.62 2.10 held", "O -2.28 -4.27 2.70 held", "O -4.55 -1.65 3.29 held", "Si -5.81 -2.45 3.89 held", "O -1.66 -0.69 4.49", "O -6.51 -1.60 5.11", "Si -1.98 -1.72 5.71", "O -3.44 -1.48 6.38", "O -0.88 -1.49 6.88", "Si -4.14 -0.63 7.58", "O -2.18 -4.33 8.20", "O 0.14 -3.17 8.71", "Si -5.82 -2.44 9.40", "O -3.38 -1.56 1.00 held", "H -3.68 -2.48 1.01 held", "O -4.42 -4.51 1.44 held", "H -5.32 -4.77 1.19 held", "O -1.67 -3.33 10.64", "O -1.13 -0.66 9.83", "H -1.59 -1.35 10.36", "Si -7.85 -3.81 2.10 held", "O -6.88 -2.67 2.70 held", "O -9.15 -0.06 3.29 held", "Si -10.41 -0.85 3.89 held", "O -5.32 -3.86 4.52", "O -11.11 -0.04 5.11", "Si -6.54 -0.10 5.75", "O -7.08 -4.59 6.43", "O -4.51 -4.68 6.93", "Si -7.86 -3.74 7.59", "O -6.95 -2.54 8.21", "O -4.55 -1.62 8.81", "Si -10.47 -0.82 9.29", "O -7.06 -4.74 1.00 held", "H -8.28 -0.89 1.01 held", "O -9.02 -2.91 1.44 held", "H -9.92 -3.18 1.19 held", "O -6.40 -1.76 10.76", "O -5.26 -3.92 9.85", "H -5.96 -4.41 10.36", "Si -2.30 -3.91 12.07", "O -3.87 -3.42 12.17", "O -2.12 -5.54 11.98", "C -1.31 -3.18 13.46", "C -1.91 -3.40 14.86", "C -1.07 -2.71 15.92", "F 0.23 -3.18 15.91", "F -1.00 -1.35 15.65", "C -1.63 -2.89 17.36", "F -2.81 -2.18 17.43", "F -1.92 -4.21 17.54", "C -0.70 -2.44 18.53", "F 0.25 -3.40 18.72", "F -0.07 -1.27 18.20", "C -1.44 -2.22 19.89", "F -0.52 -2.14 20.88", "F -2.28 -3.24 20.15", "F -2.15 -1.07 19.87", "H -4.40 -3.62 11.34", "H -2.76 -6.26 12.16", "H -1.21 -2.10 13.26", "H -0.30 -3.61 13.41", "H -1.95 -4.47 15.11", "H -2.93 -3.00 14.93", "Si -7.32 -1.50 12.10", "O -7.94 -0.03 11.73", "O -8.49 -2.65 12.29", "C -6.26 -1.56 13.62", "C -7.05 -1.49 14.94", "C -6.13 -1.70 16.12", "F -5.48 -2.92 16.01", "F -5.14 -0.73 16.14", "C -6.88 -1.68 17.49", "F -7.58 -0.51 17.57", "F -7.78 -2.72 17.46", "C -6.01 -1.82 18.78", "F -5.32 -3.00 18.73", "F -5.11 -0.79 18.83", "C -6.80 -1.79 20.13", "F -5.93 -2.01 21.14", "F -7.75 -2.75 20.16", "F -7.39 -0.59 20.32", "H -8.62 0.57 12.12", "H -9.19 -2.55 11.58", "H -5.54 -0.73 13.57", "H -5.68 -2.50 13.58", "H -7.84 -2.26 14.98", "H -7.54 -0.51 15.07"]}, "run_times": ["rev-vdW-DF2 relaxation of a molecule in VASP, with the learned potential PET-MAD-S choosing the steps, 3 runs (26 atoms): 487 to 649 s each on 32 vCPUs (AMD EPYC, Intel Xeon).", "single points of a molecule in VASP, in rev-vdW-DF2, optB88-vdW, BEEF-vdW (26 atoms): 367 s on 32 vCPUs (Intel Xeon).", "single points of a molecule in VASP, in r²SCAN+rVV10 (26 atoms): 333 s on 32 vCPUs (AMD EPYC).", "rev-vdW-DF2 relaxation of a molecule in VASP, with the learned potential PET-MAD-S choosing the steps (3 atoms): 206 s on 8 vCPUs (AMD EPYC).", "single points of a molecule in VASP, in rev-vdW-DF2, optB88-vdW, BEEF-vdW (3 atoms): 410 s on 8 vCPUs (AMD EPYC).", "single points of a molecule in VASP, in r²SCAN+rVV10 (3 atoms): 295 s on 8 vCPUs (AMD EPYC).", "search over packings with the learned potential PET-MAD-S and D3 (109 atoms): 871 s on 32 vCPUs (AMD EPYC).", "rev-vdW-DF2 relaxation in VASP, with the learned potential PET-MAD-S choosing the steps, 9 runs (63 to 109 atoms): 508 to 4,354 s each on 32 vCPUs (AMD EPYC, Intel Xeon).", "single points in VASP, in rev-vdW-DF2, optB88-vdW, BEEF-vdW, 3 runs (63 to 109 atoms): 858 to 1,089 s each on 32 vCPUs (AMD EPYC).", "single points in VASP, in r²SCAN+rVV10, 4 runs (42 to 109 atoms): 710 to 1,670 s each on 32 vCPUs (AMD EPYC, Intel Xeon).", "single points in VASP, in rev-vdW-DF2, with spin, 2 runs (65 to 109 atoms): 444 to 793 s each on 32 vCPUs (AMD EPYC).", "search over packings with the learned potential PET-MAD-S and D3 (65 atoms): 448 s on 16 vCPUs (Intel Xeon).", "rev-vdW-DF2 relaxation in VASP, with the learned potential PET-MAD-S choosing the steps, 2 runs (42 atoms): 681 to 1,125 s each on 16 vCPUs (AMD EPYC).", "single points in VASP, in rev-vdW-DF2, optB88-vdW, BEEF-vdW (42 atoms): 574 s on 16 vCPUs (AMD EPYC)."]}